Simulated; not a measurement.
{"material": "R-3m Bi₂Te₃(0001) on Fm-3m Na₂Se(111)", "family": "junctions of semiconductors and insulators", "design": {"substrate": "Na2Se", "film": "Bi2Te3", "fit": 1}, "method": "One abrupt interface between two stoichiometric slabs in vacuum, at 0 K, with the film strained to the substrate. Indices are on the axes of each space group's standard setting. Each crystal was relaxed beforehand in r²SCAN+rVV10 in VASP. The learned potential PET-MAD ranked its faces and endings, and with D3 chose the arrangement, and but for magnetic metals and some other magnets set the film's thinning and inner displacements and each slab's far face, which DFT holds as they are. r²SCAN+rVV10 in our DFT code (PAW, 480 eV, dipole correction) relaxed up to 6 Å on each side of the interface, and the same atoms of each slab alone, for up to three pairs of endings. The values are those of the pair with the highest work of separation less the cost of its two cuts, which is the potential's less what the bare slabs gain in DFT. Band edges are those of the unstrained bulk crystals in HSE06, plus any spin–orbit shift, lined up by the atoms' potentials in each slab's middle, and followed to the interface along any field there. The spin–orbit shifts of Bi₂Te₃ are HSE06's own, on that build. They're how far the whole zone's edges move, against the mean potential, when the coupling is turned on. The spin–orbit shifts of Na₂Se are from r²SCAN in VASP.", "check_against_measurements": {"summary": "The valence offsets were compared with published measurements on 103 pairs, whatever face was measured, and the conduction offsets on 40, many of them derived from measured gaps. They were 0.91 and 0.93 eV off (root mean square). Half of the valence offsets were within 0.38 eV, but 19 missed by over 1 eV, and the worst by 3.9 eV. Sorted afterwards, those with a face that is said to be made neutral by a partly filled plane, or with a warning of a field, did no better than predicting no change, and those with a gap of over 6 eV were about 1.2 eV off. The work and the dipole are unchecked. About a fifth of the library was added after this comparison: most of its magnets, ordered alloys and semimetals, every crystal of over 24 atoms, and those with Pr, Nd or a noble gas.", "properties": {"valence offset": {"bar": "missed, with a mean error in a change of 0.92 eV, against a bar of 0.35 and 1.76 for predicting no change", "least_change_taken_as_resolved": "0.95 eV"}, "conduction offset": {"bar": "missed, with a mean error in a change of 0.70 eV, against a bar of 0.35 and 1.42 for predicting no change", "least_change_taken_as_resolved": "0.95 eV"}}}, "known_limit": "Our DFT code often warns that a k-mesh, which is shifted off Γ, lacks the crystal's symmetry. For 107 bulk crystals with that warning, the HSE06 gaps were within 0.1 eV of VASP's. Its effect on the slabs is untested.", "warnings": ["Nothing tests how far the two crystals would react in time, or whether this interface could be grown. Other faces, endings or oxygen contents can give very different values."], "caution": "Some of these results are doubtful; see the notes after them.", "substrate": {"formula": "Na2Se", "space_group": "Fm-3m", "lattice_lengths_A": [6.736, 6.736, 6.736], "face": "(111)", "cells_in_the_ending": 1, "outer_planes_before_relaxing": "Na, Se at 1.0 Å, Na at 1.9 Å", "on_the_relaxed_bare_face": "each element's outermost atom lies at a depth of 0.0 Å for Na and 0.9 Å for Se", "hse06_gap_eV": 2.95, "r2scan_rvv10_gap_without_spin_orbit_coupling_eV": 2.66, "spin_orbit_coupling_included": true, "bare_ionisation_energy_eV": 4.51, "bare_electron_affinity_eV": 1.57}, "film": {"formula": "Bi2Te3", "space_group": "R-3m", "lattice_lengths_A": [4.393, 4.393, 31.582], "face": "(0001)", "cells_in_the_ending": 1, "outer_planes_before_relaxing": "Te, Bi at 1.7 Å", "on_the_relaxed_bare_face": "each element's outermost atom lies at a depth of 0.0 Å for Te and 1.8 Å for Bi", "note": "The lattice lengths are the unstrained crystal's, and the bare levels the strained film's.", "hse06_gap_eV": 0.08, "r2scan_rvv10_gap_without_spin_orbit_coupling_eV": 0.72, "spin_orbit_coupling_included": true, "bare_ionisation_energy_eV": 5.15, "bare_electron_affinity_eV": 5.07}, "fit": "9 cells of Bi₂Te₃(0001) on 7 of Na₂Se(111), with [11-20] along [2-31], in 137.5 Å² and 240 atoms; the film is strained by −4.4% and −4.4% in the plane and +4.9% along its normal", "values": {"valence_offset_eV": -0.17, "conduction_offset_eV": -3.03, "work_of_separation_J_per_m2": 0.25, "shortest_distance_across_A": 3.15, "interface_dipole_eV": 0.47, "alignment": "a broken gap (type III), with the lower conduction edge in Bi₂Te₃ and the higher valence edge in Na₂Se"}, "standard_errors": {}, "definitions": {"valence_offset_eV": "The film's valence edge less the substrate's.", "conduction_offset_eV": "The film's conduction edge less the substrate's.", "work_of_separation_J_per_m2": "The energy to part the interface into two relaxed slabs, with the film still strained.", "shortest_distance_across_A": "The shortest distance between an atom of the substrate and one of the film.", "interface_dipole_eV": "How far joining raises the film's levels against the substrate's, from where a common vacuum level puts them."}, "search": ["the learned potential PET-MAD, with D3's dispersion, relaxed 32 placings, and has a work of separation of 0.38 J/m² for this one", "Na₂Se ends, before relaxing and in one cell of its face, in Na, Se at 1.0 Å, Na at 1.9 Å", "Bi₂Te₃ ends, before relaxing and in one cell of its face, in Te, Bi at 1.7 Å"], "other_endings": [], "bonding": "shortest distance across 3.15 Å (Te–Na, the film's atom first); contacts within 1.17 times their covalent radii and 0.7 Å of both atoms' shortest: Te–Na 5.1 per nm² at 3.15–3.40 Å", "structure": {"cell_A": [[-2.381, 12.374, 0.0], [-9.526, -8.249, 0.0], [0.0, 0.0, 64.0]], "symbols": "Na Se Na Na Se Na Na Se Na Na Se Na Na Se Na Na Se Na Na Se Na Na Se Na Na Se Na Na Se Na Na Se Na Na Se Na Na Se Na Na Se Na Na Se Na Na Se Na Na Se Na Na Se Na Na Se Na Na Se Na Na Se Na Na Se Na Na Se Na Na Se Na Na Se Na Na Se Na Na Se Na Na Se Na Na Se Na Na Se Na Na Se Na Na Se Na Na Se Na Na Se Na Na Se Na Te Bi Te Bi Te Te Bi Te Bi Te Te Bi Te Bi Te Te Bi Te Bi Te Te Bi Te Bi Te Te Bi Te Bi Te Te Bi Te Bi Te Te Bi Te Bi Te Te Bi Te Bi Te Te Bi Te Bi Te Te Bi Te Bi Te Te Bi Te Bi Te Te Bi Te Bi Te Te Bi Te Bi Te Te Bi Te Bi Te Te Bi Te Bi Te Te Bi Te Bi Te Te Bi Te Bi Te Te Bi Te Bi Te Te Bi Te Bi Te Te Bi Te Bi Te Te Bi Te Bi Te Te Bi Te Bi Te Te Bi Te Bi Te Te Bi Te Bi Te Te Bi Te Bi Te Te Bi Te Bi Te", "substrate_atoms": 105, "positions_from_the_learned_potential_A": [[-4.76, -2.75, 6.82], [-7.14, -1.37, 7.69], [-7.13, -4.12, 8.72], [-7.15, -1.38, 10.64], [-7.14, -4.12, 11.62], [-4.76, -2.75, 12.59], [-7.14, -4.12, 14.53], [-4.76, -2.75, 15.51], [-7.14, -1.37, 16.48], [-4.76, -2.75, 18.42], [-7.14, -1.37, 19.39], [-7.15, -4.12, 20.39], [-7.16, -1.37, 22.34], [-7.15, -4.11, 23.27], [-4.79, -2.72, 24.25], [-7.14, 1.38, 6.82], [-9.52, 2.75, 7.69], [-9.52, 0.01, 8.72], [-9.53, 2.75, 10.64], [-9.53, 0.0, 11.62], [-7.14, 1.37, 12.59], [-9.53, 0.0, 14.53], [-7.14, 1.37, 15.51], [-9.53, 2.75, 16.48], [-7.14, 1.37, 18.42], [-9.53, 2.75, 19.39], [-9.53, -0.0, 20.41], [-9.54, 2.73, 22.34], [-9.53, -0.01, 23.3], [-7.13, 1.39, 24.3], [-2.38, 1.38, 6.82], [-4.76, 2.75, 7.69], [-4.75, 0.01, 8.72], [-4.77, 2.75, 10.64], [-4.76, 0.0, 11.62], [-2.38, 1.37, 12.59], [-4.76, 0.0, 14.53], [-2.38, 1.37, 15.51], [-4.76, 2.75, 16.48], [-2.38, 1.37, 18.42], [-4.76, 2.75, 19.39], [-4.76, 0.0, 20.38], [-4.77, 2.76, 22.33], [-4.77, 0.01, 23.24], [-2.39, 1.37, 24.29], [-4.76, 5.5, 6.82], [-7.14, 6.88, 7.69], [-7.13, 4.13, 8.72], [-7.15, 6.87, 10.64], [-7.14, 4.12, 11.62], [-4.76, 5.5, 12.59], [-7.14, 4.12, 14.53], [-4.76, 5.5, 15.51], [-7.14, 6.87, 16.48], [-4.76, 5.5, 18.42], [-7.14, 6.87, 19.39], [-7.15, 4.13, 20.39], [-7.13, 6.89, 22.33], [-7.15, 4.13, 23.27], [-4.76, 5.54, 24.28], [-9.52, 5.5, 6.82], [-9.52, -5.5, 7.69], [-11.9, 4.13, 8.72], [-9.53, -5.5, 10.64], [0.0, 0.0, 11.62], [-9.53, 5.5, 12.59], [0.0, 0.0, 14.53], [-9.53, 5.5, 15.51], [-9.53, -5.5, 16.48], [-9.53, 5.5, 18.42], [-9.53, -5.5, 19.39], [-9.52, -8.25, 20.4], [-9.56, -5.48, 22.33], [-0.01, 0.01, 23.27], [-9.53, 5.51, 24.12], [-9.52, -2.75, 6.82], [-2.37, 6.88, 7.69], [-2.37, 4.13, 8.72], [-2.39, 6.87, 10.64], [-2.38, 4.12, 11.62], [-9.53, -2.75, 12.59], [-2.38, 4.12, 14.53], [-9.53, -2.75, 15.51], [-2.38, 6.87, 16.48], [-9.53, -2.75, 18.42], [-2.38, 6.87, 19.39], [-2.39, 4.13, 20.4], [-2.38, 6.89, 22.35], [-2.41, 4.14, 23.28], [-9.56, -2.76, 24.3], [-2.38, 9.63, 6.82], [-2.37, -1.37, 7.69], [-4.75, 8.26, 8.72], [-2.39, -1.38, 10.64], [-4.76, 8.25, 11.62], [-2.38, 9.62, 12.59], [-4.76, 8.25, 14.53], [-2.38, 9.62, 15.51], [-2.38, -1.37, 16.48], [-2.38, 9.62, 18.42], [-2.38, -1.37, 19.39], [-4.76, 8.25, 20.4], [-2.37, -1.37, 22.33], [-4.75, 8.28, 23.29], [-2.37, 9.63, 24.35], [-4.01, 8.93, 57.18], [-11.16, 1.14, 55.37], [-3.22, 11.22, 53.23], [-4.02, 8.93, 51.1], [-11.16, 1.13, 49.29], [-3.23, 11.21, 46.13], [-10.37, 3.42, 44.32], [-11.16, 1.13, 42.19], [-3.23, 11.22, 40.06], [-10.37, 3.43, 38.25], [-11.17, 1.13, 35.08], [-3.23, 11.21, 33.27], [-4.03, 8.93, 31.13], [-11.2, 1.12, 28.99], [-3.26, 11.22, 27.19], [-2.43, 0.68, 57.18], [-9.57, -7.11, 55.37], [-1.64, 2.97, 53.23], [-2.43, 0.68, 51.1], [-9.58, -7.11, 49.29], [-1.64, 2.96, 46.13], [-8.78, -4.83, 44.32], [-9.58, -7.12, 42.19], [-1.64, 2.97, 40.06], [-8.78, -4.82, 38.25], [-9.58, -7.12, 35.08], [-1.64, 2.97, 33.27], [-2.44, 0.66, 31.15], [-9.59, -7.12, 29.03], [-1.61, 2.95, 27.19], [-3.22, 4.8, 57.18], [-10.36, -2.99, 55.37], [-2.43, 7.09, 53.23], [-3.23, 4.8, 51.1], [-10.37, -2.99, 49.29], [-2.43, 7.09, 46.13], [-9.58, -0.7, 44.32], [-10.37, -2.99, 42.19], [-2.43, 7.09, 40.06], [-9.58, -0.7, 38.25], [-10.37, -2.99, 35.08], [-2.43, 7.09, 33.27], [-3.22, 4.8, 31.13], [-10.35, -2.97, 28.99], [-2.44, 7.08, 27.14], [-10.36, 3.43, 57.18], [-7.98, 3.89, 55.37], [-9.57, 5.72, 53.23], [-10.37, 3.43, 51.1], [-7.99, 3.88, 49.29], [-9.58, 5.71, 46.13], [-7.2, 6.17, 44.32], [-7.99, 3.88, 42.19], [-9.58, 5.72, 40.06], [-7.2, 6.18, 38.25], [-7.99, 3.88, 35.08], [-9.58, 5.72, 33.27], [-10.37, 3.41, 31.13], [-7.99, 3.87, 29.03], [-9.58, 5.72, 27.26], [-8.78, -4.82, 57.18], [-6.4, -4.36, 55.37], [-7.99, -2.53, 53.23], [-8.78, -4.82, 51.1], [-6.4, -4.37, 49.29], [-7.99, -2.54, 46.13], [-5.61, -2.08, 44.32], [-6.4, -4.37, 42.19], [-7.99, -2.53, 40.06], [-5.61, -2.07, 38.25], [-6.4, -4.37, 35.08], [-7.99, -2.53, 33.27], [-8.8, -4.83, 31.13], [-6.39, -4.36, 29.03], [-7.96, -2.52, 27.2], [-9.57, -0.7, 57.18], [-7.19, -0.24, 55.37], [-8.78, 1.59, 53.23], [-9.58, -0.7, 51.1], [-7.2, -0.24, 49.29], [-8.78, 1.59, 46.13], [-6.4, 2.05, 44.32], [-7.2, -0.24, 42.19], [-8.78, 1.59, 40.06], [-6.4, 2.05, 38.25], [-7.2, -0.24, 35.08], [-8.78, 1.59, 33.27], [-9.58, -0.7, 31.12], [-7.19, -0.22, 29.0], [-8.8, 1.62, 27.19], [-7.19, 6.18, 57.18], [-4.81, 6.64, 55.37], [-6.4, 8.47, 53.23], [-7.19, 6.18, 51.1], [-4.81, 6.63, 49.29], [-6.4, 8.46, 46.13], [-4.02, 8.92, 44.32], [-4.81, 6.63, 42.19], [-6.4, 8.47, 40.06], [-4.02, 8.93, 38.25], [-4.82, 6.63, 35.08], [-6.4, 8.46, 33.27], [-7.19, 6.18, 31.13], [-4.79, 6.6, 29.01], [-6.41, 8.45, 27.21], [-5.6, -2.07, 57.18], [-3.22, -1.61, 55.37], [-4.81, 0.22, 53.23], [-5.61, -2.07, 51.1], [-3.23, -1.62, 49.29], [-4.82, 0.21, 46.13], [-2.43, 0.67, 44.32], [-3.23, -1.62, 42.19], [-4.81, 0.22, 40.06], [-2.43, 0.68, 38.25], [-3.23, -1.62, 35.08], [-4.81, 0.22, 33.27], [-5.62, -2.07, 31.14], [-3.24, -1.62, 29.01], [-4.82, 0.22, 27.18], [-6.4, 2.05, 57.18], [-4.01, 2.51, 55.37], [-5.6, 4.34, 53.23], [-6.4, 2.05, 51.1], [-4.02, 2.51, 49.29], [-5.61, 4.34, 46.13], [-3.23, 4.8, 44.32], [-4.02, 2.51, 42.19], [-5.61, 4.34, 40.06], [-3.23, 4.8, 38.25], [-4.02, 2.5, 35.08], [-5.61, 4.34, 33.27], [-6.39, 2.05, 31.14], [-4.0, 2.49, 29.01], [-5.6, 4.31, 27.21]], "relaxed_positions_A": [[-4.76, -2.75, 6.82], [-7.14, -1.37, 7.69], [-7.13, -4.12, 8.72], [-7.15, -1.38, 10.64], [-7.14, -4.12, 11.62], [-4.76, -2.75, 12.59], [-7.14, -4.12, 14.53], [-4.76, -2.75, 15.51], [-7.14, -1.37, 16.48], [-4.76, -2.75, 18.42], [-7.14, -1.37, 19.39], [-7.15, -4.12, 20.39], [-7.16, -1.37, 22.32], [-7.15, -4.11, 23.32], [-4.79, -2.73, 24.22], [-7.14, 1.38, 6.82], [-9.52, 2.75, 7.69], [-9.52, 0.01, 8.72], [-9.53, 2.75, 10.64], [-9.53, 0.0, 11.62], [-7.14, 1.37, 12.59], [-9.53, 0.0, 14.53], [-7.14, 1.37, 15.51], [-9.53, 2.75, 16.48], [-7.14, 1.37, 18.42], [-9.53, 2.75, 19.39], [-9.53, -0.0, 20.39], [-9.53, 2.73, 22.33], [-9.53, -0.0, 23.36], [-7.13, 1.39, 24.26], [-2.38, 1.38, 6.82], [-4.76, 2.75, 7.69], [-4.75, 0.01, 8.72], [-4.77, 2.75, 10.64], [-4.76, 0.0, 11.62], [-2.38, 1.37, 12.59], [-4.76, 0.0, 14.53], [-2.38, 1.37, 15.51], [-4.76, 2.75, 16.48], [-2.38, 1.37, 18.42], [-4.76, 2.75, 19.39], [-4.76, -0.0, 20.38], [-4.76, 2.76, 22.32], [-4.76, 0.0, 23.32], [-2.38, 1.36, 24.26], [-4.76, 5.5, 6.82], [-7.14, 6.88, 7.69], [-7.13, 4.13, 8.72], [-7.15, 6.87, 10.64], [-7.14, 4.12, 11.62], [-4.76, 5.5, 12.59], [-7.14, 4.12, 14.53], [-4.76, 5.5, 15.51], [-7.14, 6.87, 16.48], [-4.76, 5.5, 18.42], [-7.14, 6.87, 19.39], [-7.15, 4.13, 20.39], [-7.13, 6.89, 22.32], [-7.14, 4.12, 23.32], [-4.76, 5.53, 24.25], [-9.52, 5.5, 6.82], [-9.52, -5.5, 7.69], [-11.9, 4.13, 8.72], [-9.53, -5.5, 10.64], [0.0, 0.0, 11.62], [-9.53, 5.5, 12.59], [0.0, 0.0, 14.53], [-9.53, 5.5, 15.51], [-9.53, -5.5, 16.48], [-9.53, 5.5, 18.42], [-9.53, -5.5, 19.39], [-9.52, -8.25, 20.39], [-9.55, -5.49, 22.32], [-0.01, -0.0, 23.32], [-9.52, 5.5, 24.11], [-9.52, -2.75, 6.82], [-2.37, 6.88, 7.69], [-2.37, 4.13, 8.72], [-2.39, 6.87, 10.64], [-2.38, 4.12, 11.62], [-9.53, -2.75, 12.59], [-2.38, 4.12, 14.53], [-9.53, -2.75, 15.51], [-2.38, 6.87, 16.48], [-9.53, -2.75, 18.42], [-2.38, 6.87, 19.39], [-2.38, 4.13, 20.39], [-2.38, 6.89, 22.33], [-2.39, 4.13, 23.34], [-9.55, -2.76, 24.27], [-2.38, 9.63, 6.82], [-2.37, -1.37, 7.69], [-4.75, 8.26, 8.72], [-2.39, -1.38, 10.64], [-4.76, 8.25, 11.62], [-2.38, 9.62, 12.59], [-4.76, 8.25, 14.53], [-2.38, 9.62, 15.51], [-2.38, -1.37, 16.48], [-2.38, 9.62, 18.42], [-2.38, -1.37, 19.39], [-4.76, 8.25, 20.39], [-2.37, -1.38, 22.32], [-4.76, 8.27, 23.34], [-2.37, 9.61, 24.29], [-4.01, 8.93, 57.13], [-11.15, 1.14, 55.33], [-3.22, 11.23, 53.18], [-4.02, 8.93, 51.06], [-11.16, 1.14, 49.25], [-3.23, 11.22, 46.08], [-10.37, 3.43, 44.27], [-11.16, 1.14, 42.14], [-3.22, 11.22, 40.01], [-10.37, 3.43, 38.2], [-11.16, 1.14, 35.03], [-3.22, 11.22, 33.22], [-4.03, 8.92, 31.08], [-11.21, 1.13, 28.96], [-3.25, 11.24, 27.14], [-2.42, 0.68, 57.13], [-9.57, -7.11, 55.33], [-1.63, 2.98, 53.18], [-2.43, 0.68, 51.06], [-9.57, -7.11, 49.25], [-1.64, 2.97, 46.08], [-8.78, -4.82, 44.27], [-9.57, -7.11, 42.14], [-1.63, 2.98, 40.01], [-8.78, -4.82, 38.2], [-9.58, -7.11, 35.03], [-1.64, 2.97, 33.22], [-2.44, 0.66, 31.11], [-9.61, -7.1, 28.98], [-1.62, 2.98, 27.14], [-3.22, 4.81, 57.13], [-10.36, -2.98, 55.33], [-2.43, 7.1, 53.18], [-3.22, 4.81, 51.06], [-10.37, -2.98, 49.25], [-2.43, 7.1, 46.08], [-9.57, -0.69, 44.27], [-10.37, -2.98, 42.14], [-2.43, 7.1, 40.01], [-9.57, -0.69, 38.2], [-10.37, -2.99, 35.03], [-2.43, 7.1, 33.22], [-3.22, 4.79, 31.08], [-10.34, -2.97, 28.96], [-2.43, 7.08, 27.12], [-10.36, 3.43, 57.13], [-7.98, 3.89, 55.33], [-9.57, 5.73, 53.18], [-10.37, 3.43, 51.06], [-7.99, 3.89, 49.25], [-9.58, 5.72, 46.08], [-7.19, 6.18, 44.27], [-7.99, 3.89, 42.14], [-9.57, 5.72, 40.01], [-7.19, 6.18, 38.2], [-7.99, 3.89, 35.03], [-9.57, 5.72, 33.22], [-10.37, 3.41, 31.1], [-8.01, 3.86, 28.99], [-9.58, 5.72, 27.24], [-8.77, -4.82, 57.13], [-6.39, -4.36, 55.33], [-7.98, -2.52, 53.18], [-8.78, -4.82, 51.06], [-6.4, -4.36, 49.25], [-7.99, -2.53, 46.08], [-5.61, -2.07, 44.27], [-6.4, -4.36, 42.14], [-7.98, -2.52, 40.01], [-5.6, -2.07, 38.2], [-6.4, -4.36, 35.03], [-7.99, -2.53, 33.22], [-8.79, -4.83, 31.09], [-6.37, -4.35, 29.0], [-7.95, -2.53, 27.16], [-9.57, -0.69, 57.13], [-7.19, -0.23, 55.33], [-8.78, 1.6, 53.18], [-9.57, -0.69, 51.06], [-7.19, -0.23, 49.25], [-8.78, 1.6, 46.08], [-6.4, 2.06, 44.27], [-7.19, -0.24, 42.14], [-8.78, 1.6, 40.01], [-6.4, 2.06, 38.2], [-7.19, -0.24, 35.03], [-8.78, 1.6, 33.22], [-9.58, -0.7, 31.07], [-7.19, -0.22, 28.95], [-8.81, 1.61, 27.16], [-7.19, 6.18, 57.13], [-4.8, 6.64, 55.33], [-6.39, 8.48, 53.18], [-7.19, 6.18, 51.06], [-4.81, 6.64, 49.25], [-6.4, 8.47, 46.08], [-4.02, 8.93, 44.27], [-4.81, 6.64, 42.14], [-6.4, 8.47, 40.01], [-4.02, 8.93, 38.2], [-4.81, 6.64, 35.03], [-6.4, 8.47, 33.22], [-7.19, 6.18, 31.1], [-4.79, 6.58, 28.97], [-6.39, 8.43, 27.17], [-5.6, -2.07, 57.13], [-3.22, -1.61, 55.33], [-4.81, 0.23, 53.18], [-5.6, -2.07, 51.06], [-3.22, -1.61, 49.25], [-4.81, 0.22, 46.08], [-2.43, 0.68, 44.27], [-3.22, -1.61, 42.14], [-4.81, 0.23, 40.01], [-2.43, 0.68, 38.2], [-3.23, -1.61, 35.03], [-4.81, 0.22, 33.22], [-5.61, -2.06, 31.11], [-3.24, -1.62, 28.95], [-4.81, 0.21, 27.1], [-6.39, 2.06, 57.13], [-4.01, 2.52, 55.33], [-5.6, 4.35, 53.18], [-6.4, 2.06, 51.06], [-4.02, 2.52, 49.25], [-5.61, 4.35, 46.08], [-3.22, 4.81, 44.27], [-4.02, 2.51, 42.14], [-5.6, 4.35, 40.01], [-3.22, 4.81, 38.2], [-4.02, 2.51, 35.03], [-5.61, 4.35, 33.22], [-6.39, 2.05, 31.1], [-4.01, 2.48, 28.95], [-5.63, 4.3, 27.17]], "largest_force_eV_per_A": 0.009}, "notes_on_the_results": {"warnings": ["Spin–orbit coupling may close or invert Bi₂Te₃'s gap, so its edges may be out by a few tenths of an eV.", "The gap is broken only by edges that were corrected afterwards, with no charge allowed to follow.", "The comparison with measurements had no search of the whole zone, and took every spin–orbit shift from r²SCAN, so it doesn't test how the edges of Bi₂Te₃ are found here."]}, "run_times": ["structure search with the learned potential PET-MAD and D3 (240 atoms): 223 s on 16 vCPUs (AMD EPYC).", "r²SCAN+rVV10 potentials and edges of a bulk crystal in our DFT code, 2 runs (3 to 5 atoms): 4 to 7 s each on 16 vCPUs (AMD EPYC).", "HSE06 band edges of a bulk crystal in our DFT code, 2 runs (3 to 5 atoms): 5 to 10 s each on 16 vCPUs (AMD EPYC).", "r²SCAN+rVV10 relaxation of a slab in our DFT code, 3 runs (105 to 240 atoms): 66 to 2,001 s each on 16 vCPUs (AMD EPYC, Intel Xeon).", "r²SCAN+rVV10 single point of a slab in our DFT code, 3 runs (105 to 240 atoms): 61 to 475 s each on 16 vCPUs (AMD EPYC, Intel Xeon).", "HSE06 band edges of Na₂Se, at listed points and over the zone, in our DFT code (3 atoms): 10 s on 16 vCPUs (AMD EPYC).", "HSE06 band edges of Bi₂Te₃, at listed points and over the zone, in our DFT code (5 atoms): 14 s on 16 vCPUs (AMD EPYC).", "HSE06 band edges of Bi₂Te₃ over the zone, without and with spin–orbit coupling, each started from r²SCAN, in our DFT code (5 atoms): 174 s on 16 vCPUs (Intel Xeon)."]}